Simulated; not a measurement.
{"material": "P-3m1 SbTe(0001) on P6₃/mmc BN(0001)", "family": "junctions of semiconductors and insulators", "design": {"substrate": "BN", "film": "SbTe", "fit": 1}, "method": "Our DFT code. r²SCAN+rVV10 with PAW at 480 eV and a dipole correction, on two stoichiometric slabs that meet at one interface, in vacuum. A metal's slab is about 12 Å thick, and another's about 18 to 22 Å, or less in the densest crystals. The learned potential PET-MAD, with D3, thins the strained film, relaxes each slab's far face, and searches the placings of a few stored endings. It moves a magnetic metal, and some other magnets, only as a whole, and those thin as a usual metal does. For up to three pairs of endings, DFT then relaxes up to 6 Å on each side of the interface, with the rest of the film rigid, and the same atoms of each slab alone. The values are those of the pair with the highest work of separation less the cost of its two cuts, which is the potential's less what the bare slabs gain in DFT. Band edges are the unstrained bulk crystals' in HSE06, plus spin–orbit shifts from r²SCAN in VASP where an element is as heavy as Cu (in a magnet, only with Se, Br, Te or I). They are lined up by the atoms' potentials in each slab's middle, and followed to the interface along any field there. Where a metal's carriers enter r²SCAN's own bands, they are read just behind the relaxed atoms. The crystals were relaxed once beforehand in VASP's r²SCAN+rVV10, and PET-MAD ranked their faces.", "check_against_measurements": {"summary": "The valence offsets were compared with published measurements on 103 pairs, whatever face was measured, and the conduction offsets on 40, many of them derived from measured gaps. They were 0.91 and 0.93 eV off (root mean square). Half of the valence offsets were within 0.38 eV, but 19 missed by over 1 eV, and the worst by 3.9 eV. Sorted afterwards, those with a face that is said to be made neutral by a partly filled plane, or with a warning of a field, did no better than predicting no change, and those with a gap of over 6 eV were about 1.2 eV off. The work and the dipole are unchecked. About a fifth of the library was added after this comparison: most of its magnets, ordered alloys and semimetals, every crystal of over 24 atoms, and those with Pr, Nd or a noble gas.", "properties": {"valence offset": {"bar": "missed, with a mean error in a change of 0.92 eV, against a bar of 0.35 and 1.76 for predicting no change", "least_change_taken_as_resolved": "0.95 eV"}, "conduction offset": {"bar": "missed, with a mean error in a change of 0.70 eV, against a bar of 0.35 and 1.42 for predicting no change", "least_change_taken_as_resolved": "0.95 eV"}}}, "no_result": "The band edges of bulk SbTe couldn't be calculated, so no DFT was run on the interface. The electrons did not reach self-consistency.", "run_times": ["structure search with the learned potential PET-MAD and D3 (48 atoms): 143 s on 16 vCPUs (AMD EPYC).", "r²SCAN+rVV10 potentials and edges of a bulk crystal in our DFT code, 2 runs (4 to 12 atoms): 3 to 6 s each on 16 vCPUs (AMD EPYC).", "HSE06 band edges of a bulk crystal in our DFT code, 2 runs (4 to 12 atoms): 4 to 38 s each on 16 vCPUs (AMD EPYC).", "a step, with no result: 763 s on 16 vCPUs (AMD EPYC)."]}